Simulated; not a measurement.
{"formula": "La3HfSe6", "space_group": "Pnnm", "property": "orbital make-up of the electronic states", "method": {"name": "r²SCAN+rVV10, with Löwdin's projections of the states", "program": "our DFT code", "known_error": "In our tests on 61 crystals, our DFT code and VASP agreed within 0.05 eV on a centre and 1 point on a share nine times in ten, but another choice of orbitals often changes a share by 10 to 60% of itself, and typically moves a centre by 0.1 eV, or by 0.3 for an early metal's d and 0.7 for a metal's p."}, "notes": ["Our DFT code projects the states on free atoms' orbitals, made orthogonal by Löwdin's method, and our own script averages over energy, so counts and shares are approximate.", "A shell's centre is the mean energy of the middle 80% of its filled states, over all its element's atoms, and its marks are the means around their 10% and 90% points. Its count includes its share of the bonds, so a formally empty shell has one too.", "Energies are from the Fermi level, and states are counted down to −12 eV, or −17 for La 5d, Hf 5d and Se 4p. A shell may have gaps between its marks, so its centre is a mean and needn't be a level. Weight in a distant band can pull a mark far out, and the centre too.", "Densities of states are of both spins, and are converged to about 5%, except beside narrow peaks and in dips. Those at the Fermi level are averaged over about 0.1 eV, so beside a steep edge they take in its tail.", "The rest of the states lies in shells that aren't named, such as most elements' outer s, or in no orbital, as between the atoms. Most metals' empty p shells aren't projected on, so their neighbours' counts and shares take in part of that weight.", "The d shell of La is wide enough to take in part of the neighbours' states, so its weight in the filled states and at the Fermi level can be too high.", "The f shell of La is empty in the free atom, so its count is mixed in from other states, and its weight in the filled states and at the Fermi level depends much on the projection.", "These states are calculated without spin–orbit coupling, which would split Hf 5d and Se 4p."], "values": {"filled_shells": {"La 5d": {"electrons_per_atom": 1.9, "centre_eV": null, "lower_mark_eV": null, "upper_mark_eV": -1.8}, "La 4f": {"electrons_per_atom": 0.2, "centre_eV": -3.06, "lower_mark_eV": -4.6, "upper_mark_eV": -1.0}, "Hf 5d": {"electrons_per_atom": 2.7, "centre_eV": null, "lower_mark_eV": null, "upper_mark_eV": -1.4}, "Se 4p": {"electrons_per_atom": 4.5, "centre_eV": -3.97, "lower_mark_eV": -5.5, "upper_mark_eV": -2.6}}, "states_at_the_fermi_level_per_eV_per_atom": 0.22, "mean_states_per_eV_per_atom_in_ranges_from_the_fermi_level": {"−1.5 to 0 eV": 0.067, "−0.3 to 0 eV": 0.15, "0 to 0.3 eV": 0.38, "0 to 1.5 eV": 1.56}, "shares_at_the_fermi_level_percent": {"La 5d": 47, "Hf 5d": 28, "La 4f": 11, "Se 4p": 9, "the rest": 6}, "states_at_the_fermi_level_per_eV_per_atom_of_its_element": {"La 5d": 0.35, "La 4f": 0.079, "Hf 5d": 0.62, "Se 4p": 0.032}}, "structure": {"cell": {"a": 14.58, "b": 17.594, "c": 4.075}, "sites": [["La", "4g", 0.2413, 0.1007, 0], ["La", "4g", 0.3191, 0.8484, 0], ["La", "4g", 0.4498, 0.284, 0], ["Hf", "2a", 0, 0, 0], ["Hf", "2c", 0, 0.5, 0], ["Se", "4g", 0.1001, 0.2439, 0], ["Se", "4g", 0.126, 0.8976, 0], ["Se", "4g", 0.1814, 0.4801, 0], ["Se", "4g", 0.1855, 0.7117, 0], ["Se", "4g", 0.4139, 0.5745, 0], ["Se", "4g", 0.4778, 0.1008, 0]], "relaxed_in": "r²SCAN+rVV10", "starting_structure": "a guess, made by putting other elements into another crystal's structure, and relaxing or resizing it with learned potentials"}, "ground_state": {"method": "r²SCAN+rVV10", "program": "our DFT code", "energy_above_hull_meV_per_atom": 0, "magnetic_order": "none"}, "notes_on_the_results": {"notes": ["Part of La 5d lies far down, among the s bands, which pull its lower mark down to −11.9 eV, and can pull its centre too, which comes out at −4.60 eV, so neither is given as a value.", "Part of Hf 5d lies far down, among the s bands, which pull its lower mark down to −11.1 eV, and can pull its centre too, which comes out at −4.65 eV, so neither is given as a value.", "Within 1.5 eV of the Fermi level the density of states, per eV and atom and averaged over about 0.1 eV, is highest (5.46) at +1.45 eV. Unaveraged, it is under 0.002, as in a gap or a very light band, from about −1.67 to −1.22 eV.", "The remaining notes are on the crystal's structure and ground state.", "The ground state's Fermi level lies about 1.2 eV above a gap of about 0.4 eV, with 4 electrons between them for every 40 atoms."]}, "run_times": {"this_property": ["Our DFT code, r²SCAN+rVV10 single point with density of states (40 atoms, 81 k-points, 320-point k-mesh for the density of states): 26 min on 16 vCPUs (Intel Xeon)."]}}